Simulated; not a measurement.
{"material": "Pm-3m Ti₃AlN(111) on R-3m La₂GeI₂(0001)", "family": "metals on semiconductors and insulators", "design": {"substrate": "La2GeI2", "film": "Ti3AlN", "fit": 1}, "method": "One abrupt interface between two stoichiometric slabs in vacuum, at 0 K, with the film strained to the substrate. Indices are on the axes of each space group's standard setting. Each crystal was relaxed beforehand in r²SCAN+rVV10 in VASP. The learned potential PET-MAD ranked its faces and endings, and with D3 chose the arrangement, and but for magnetic metals and some other magnets set the film's thinning and inner displacements and each slab's far face, which DFT holds as they are. r²SCAN+rVV10 in our DFT code (PAW, 480 eV, dipole correction) relaxed up to 6 Å on each side of the interface, and the same atoms of each slab alone, for up to three pairs of endings. The values are those of the pair with the highest work of separation less the cost of its two cuts, which is the potential's less what the bare slabs gain in DFT. Band edges are those of the unstrained bulk crystals in HSE06, plus any spin–orbit shift from r²SCAN in VASP, lined up by the atoms' potentials in each slab's middle, and followed to the interface along any field there.", "check_against_measurements": {"summary": "The barriers were compared with published measurements on 249 pairs, whatever face was measured and with a pair's two barriers related by its measured gap, and were 0.45 eV off for electrons and 0.53 for holes (root mean square), with the largest misses on wide gaps. Their differences between two substrates under one metal beat predicting none, though for electrons only narrowly without the gaps of over 5 eV, but those between two metals on one substrate didn't: they were 0.44 eV off against 0.38, though 70% of those measured at 0.2 eV or more had the right sign. The works were compared with those of 62 pairs, mostly from liquid drops on ceramics or glass and then raised by 28% (the median by which the solid metals' calculated surface energies exceed their liquids' measured surface tensions), and were 0.76 J/m² too high on average, most of all on nitrides, SiC and diamond, and their differences were worse than predicting none (1.04 against 0.54 J/m²). The dipole is unchecked. Where two metals' barriers were calculated to differ by 0.65 eV or more, the measured difference was typically a third of that, so a ranking of metals is the calculation's, and may not hold in real contacts. The 25 electron barriers that were calculated at 0.6 eV or less, with 1.5 eV or more for holes, were 0.5 eV too low on average. About a fifth of the library was added after this comparison: most of its magnets, ordered alloys and semimetals, every crystal of over 24 atoms, and those with Pr, Nd or a noble gas. Eleven electron barriers with those metals, seven of them Cr's, were then 0.77 eV off, or 0.43 without Cr on BN, which was 2.2 eV too low. Three more were stopped unfinished.", "properties": {"electron barrier": {"bar": "missed, with an error in a change of substrate of 0.63 eV, against a bar of 0.40 and 1.31 for predicting no change", "least_change_taken_as_resolved": "0.65 eV"}, "hole barrier": {"bar": "missed, with an error in a change of substrate of 0.80 eV, against a bar of 0.40 and 1.71 for predicting no change", "least_change_taken_as_resolved": "0.8 eV"}}, "failed": {"a barrier's change between two metals on one substrate": "an error of 0.44 eV, against a bar of 0.40 and 0.38 for predicting no change", "work of separation": "an error in a change of 1.04 J/m², against a bar of 0.45 and 0.54 for predicting no change"}}, "known_limit": "Against measurements of liquid metals on crystals with a gap, this method's works of separation did worse than predicting no change. They are those of ideal, clean faces, and can be many times the measured ones, above all on diamond, SiC and nitrides. Our DFT code often warns that a k-mesh, which is shifted off Γ, lacks the crystal's symmetry. For 107 bulk crystals with that warning, the HSE06 gaps were within 0.1 eV of VASP's. Its effect on the slabs is untested.", "warnings": ["Nothing tests how far the two crystals would react in time, or whether this interface could be grown. Other faces, endings or oxygen contents can give very different values."], "caution": "Some of these results are doubtful; see the notes after them.", "substrate": {"formula": "La2GeI2", "space_group": "R-3m", "lattice_lengths_A": [4.477, 4.477, 32.445], "face": "(0001)", "cells_in_the_ending": 1, "outer_planes_before_relaxing": "I, La at 2.1 Å", "on_the_relaxed_bare_face": "each element's outermost atom lies at a depth of 0.0 Å for I, 2.1 Å for La and 3.8 Å for Ge", "hse06_gap_eV": 0.64, "r2scan_rvv10_gap_without_spin_orbit_coupling_eV": 0.61, "spin_orbit_coupling_included": true, "bare_ionisation_energy_eV": 5.1, "bare_electron_affinity_eV": 4.46}, "film": {"formula": "Ti3AlN", "space_group": "Pm-3m", "lattice_lengths_A": [4.11, 4.11, 4.11], "face": "(111)", "cells_in_the_ending": 1, "outer_planes_before_relaxing": "Ti₃Al, N at 1.2 Å, Ti₃Al at 2.4 Å", "on_the_relaxed_bare_face": "each element's outermost atom lies at a depth of 0.0 Å for Al, 0.2 Å for Ti and 1.3 Å for N", "note": "The lattice lengths are the unstrained crystal's, and the bare levels the strained film's.", "bare_work_function_eV": 4.64}, "fit": "4 cells of Ti₃AlN(111) on 7 of La₂GeI₂(0001), with [01-1] along [41-50], in 121.5 Å² and 205 atoms; the film is strained by +1.9% and +1.9% in the plane and −1.6% along its normal", "values": {"electron_barrier_eV": -0.11, "hole_barrier_eV": 0.74, "work_of_separation_J_per_m2": 0.58, "shortest_distance_across_A": 2.88, "interface_dipole_eV": 0.28}, "standard_errors": {"electron_barrier_eV": 0.2, "hole_barrier_eV": 0.2, "interface_dipole_eV": 0.2}, "definitions": {"electron_barrier_eV": "The substrate's conduction edge less the Fermi level.", "hole_barrier_eV": "The Fermi level less the substrate's valence edge.", "work_of_separation_J_per_m2": "The energy to part the interface into two relaxed slabs, with the film still strained.", "shortest_distance_across_A": "The shortest distance between an atom of the substrate and one of the film.", "interface_dipole_eV": "How far joining raises the film's levels against the substrate's, from where a common vacuum level puts them.", "standard_errors": "Rough allowances for tied endings, a field in a slab, charge in r²SCAN's bands or a semimetal's gap on the k-mesh. They aren't statistical, and leave out the method's own error."}, "search": ["the learned potential PET-MAD, with D3's dispersion, relaxed 32 placings of 2 pairs of endings, and has a work of separation of 0.66 J/m² for this one", "La₂GeI₂ ends, before relaxing and in one cell of its face, in I, La at 2.1 Å", "Ti₃AlN ends, before relaxing and in one cell of its face, in Ti₃Al, N at 1.2 Å, Ti₃Al at 2.4 Å"], "other_endings": ["in the same DFT with Ti₃AlN ending in N, Ti₃Al at 1.2 Å, N at 2.4 Å, which ranks 0.34 J/m² behind: electron barrier 0.18 eV, hole barrier 0.46 eV, dipole +0.32 eV and work of separation 0.24 J/m², with a bare work function of 4.96 eV for Ti₃AlN and N–I nearest across (its joined cell's furthest atom, of N, moved 0.45 Å)"], "bonding": "shortest distance across 2.88 Å (Ti–I, the film's atom first); contacts within 1.17 times their covalent radii and 0.7 Å of both atoms' shortest: Ti–I 12.3 per nm² at 2.88–3.12 Å", "structure": {"cell_A": [[-2.239, 11.632, 0.0], [-8.954, -7.755, 0.0], [0.0, 0.0, 56.0]], "symbols": "I La Ge La I I La Ge La I I La Ge La I I La Ge La I I La Ge La I I La Ge La I I La Ge La I I La Ge La I I La Ge La I I La Ge La I I La Ge La I I La Ge La I I La Ge La I I La Ge La I I La Ge La I I La Ge La I I La Ge La I I La Ge La I I La Ge La I I La Ge La I I La Ge La I N Ti Ti Ti Al N Ti Ti Ti Al N Ti Ti Ti Al N Ti Ti Ti Al N Ti Ti Ti Al N Ti Ti Ti Al N Ti Ti Ti Al N Ti Ti Ti Al N Ti Ti Ti Al N Ti Ti Ti Al N Ti Ti Ti Al N Ti Ti Ti Al N Ti Ti Ti Al N Ti Ti Ti Al N Ti Ti Ti Al N Ti Ti Ti Al N Ti Ti Ti Al N Ti Ti Ti Al N Ti Ti Ti Al N Ti Ti Ti Al", "substrate_atoms": 105, "positions_from_the_learned_potential_A": [[-4.48, 0.01, 7.03], [-4.48, -2.58, 9.11], [-6.72, -1.29, 10.78], [-4.48, -0.0, 12.47], [-4.48, -2.58, 14.53], [-6.72, -1.29, 17.87], [-6.72, -3.88, 19.93], [-4.48, -2.58, 21.61], [-6.72, -1.29, 23.28], [-6.72, -3.88, 25.34], [-4.48, -2.58, 28.68], [-6.72, -1.29, 30.75], [-6.75, -3.87, 32.45], [-4.52, -2.54, 33.97], [-6.86, -1.13, 36.19], [-6.72, 3.88, 7.03], [-6.72, 1.29, 9.11], [-8.96, 2.59, 10.78], [-6.72, 3.88, 12.47], [-6.72, 1.29, 14.53], [-8.95, 2.58, 17.87], [-8.95, 0.0, 19.93], [-6.72, 1.29, 21.61], [-8.95, 2.58, 23.28], [-8.95, 0.0, 25.34], [-6.72, 1.29, 28.68], [-8.95, 2.58, 30.75], [-8.96, -0.01, 32.49], [-6.65, 1.3, 33.97], [-8.48, 2.72, 36.23], [-2.24, 3.88, 7.03], [-2.24, 1.29, 9.11], [-4.48, 2.59, 10.78], [-2.24, 3.88, 12.47], [-2.24, 1.29, 14.53], [-4.48, 2.58, 17.87], [-4.48, 0.0, 19.93], [-2.24, 1.29, 21.61], [-4.48, 2.58, 23.28], [-4.48, 0.0, 25.34], [-2.24, 1.29, 28.68], [-4.48, 2.58, 30.75], [-4.48, 0.0, 32.39], [-2.26, 1.24, 33.97], [-4.25, 2.64, 36.2], [-4.48, 7.76, 7.03], [-4.48, 5.17, 9.11], [-6.72, 6.47, 10.78], [-4.48, 7.75, 12.47], [-4.48, 5.17, 14.53], [-6.72, 6.46, 17.87], [-6.72, 3.88, 19.93], [-4.48, 5.17, 21.61], [-6.72, 6.46, 23.28], [-6.72, 3.88, 25.34], [-4.48, 5.17, 28.68], [-6.72, 6.46, 30.75], [-6.69, 3.9, 32.44], [-4.5, 5.2, 34.05], [-7.07, 6.78, 36.22], [-6.72, -3.87, 7.03], [-8.96, 5.17, 9.11], [-8.96, -5.17, 10.78], [-6.72, -3.88, 12.47], [-8.95, 5.17, 14.53], [-8.95, -5.17, 17.87], [-11.19, 3.88, 19.93], [-8.95, 5.17, 21.61], [-8.95, -5.17, 23.28], [-11.19, 3.88, 25.34], [-8.95, 5.17, 28.68], [-8.95, -5.17, 30.75], [-11.18, 3.85, 32.44], [-8.95, 5.17, 33.97], [-9.06, -5.65, 36.22], [-8.96, 0.01, 7.03], [-8.96, -2.58, 9.11], [-2.24, 6.47, 10.78], [-8.95, -0.0, 12.47], [-8.95, -2.58, 14.53], [-2.24, 6.46, 17.87], [-2.24, 3.88, 19.93], [-8.95, -2.58, 21.61], [-2.24, 6.46, 23.28], [-2.24, 3.88, 25.34], [-8.95, -2.58, 28.68], [-2.24, 6.46, 30.75], [-2.25, 3.89, 32.49], [-8.97, -2.61, 34.06], [-2.25, 6.47, 36.35], [-8.96, -7.75, 7.03], [-2.24, 9.05, 9.11], [-2.24, -1.29, 10.78], [-0.0, -0.0, 12.47], [-2.24, 9.05, 14.53], [-2.24, -1.29, 17.87], [-4.48, 7.75, 19.93], [-2.24, 9.05, 21.61], [-2.24, -1.29, 23.28], [-4.48, 7.75, 25.34], [-2.24, 9.05, 28.68], [-2.24, -1.29, 30.75], [-4.47, 7.76, 32.49], [-2.21, 9.05, 34.05], [-2.31, -1.51, 36.19], [-5.59, 5.82, 48.97], [-2.81, 9.37, 48.15], [-3.34, -1.3, 48.16], [-5.03, 7.45, 48.15], [-5.59, -3.23, 48.09], [-4.47, 9.05, 46.95], [-3.92, -2.9, 45.77], [-3.35, 7.76, 45.77], [-6.15, -4.84, 45.77], [-5.59, 5.82, 45.76], [-5.59, -3.23, 44.6], [-7.31, -3.54, 43.49], [-6.74, 7.11, 43.39], [-5.12, -1.6, 43.44], [-4.51, 9.03, 43.46], [-5.58, 5.79, 42.27], [-2.91, 9.33, 41.2], [-3.47, -1.38, 41.14], [-5.09, 7.35, 41.0], [-5.57, -3.23, 41.12], [-4.54, 9.04, 39.92], [-3.85, -2.89, 38.62], [-3.27, 7.77, 38.9], [-5.94, -4.83, 38.93], [-5.55, 5.64, 38.84], [-8.95, -3.88, 48.97], [-6.17, -0.33, 48.15], [-8.94, 0.63, 48.16], [-8.38, -2.25, 48.15], [-2.24, 6.46, 48.09], [-7.83, -0.64, 46.95], [-9.52, -0.96, 45.77], [-6.71, -1.94, 45.77], [-2.79, 4.85, 45.77], [-8.95, -3.88, 45.76], [-2.23, 6.46, 44.6], [-3.92, 6.19, 43.44], [-1.16, 5.14, 43.44], [-1.62, 8.06, 43.44], [-7.83, -0.6, 43.46], [-8.94, -3.85, 42.27], [-6.18, -0.18, 41.13], [-9.0, 0.74, 40.98], [-8.36, -2.14, 41.2], [-2.24, 6.46, 41.13], [-7.81, -0.58, 39.92], [-9.55, -1.06, 38.91], [-6.59, -1.95, 38.95], [-2.86, 4.92, 38.9], [-8.82, -3.75, 38.83], [-4.48, 0.0, 48.97], [-1.69, 3.55, 48.15], [-4.46, 4.51, 48.16], [-3.91, 1.63, 48.15], [-6.71, 2.59, 48.09], [-3.36, 3.23, 46.95], [-5.04, 2.91, 45.77], [-2.23, 1.94, 45.77], [-7.27, 0.97, 45.77], [-4.48, 0.0, 45.76], [-6.71, 2.59, 44.6], [-8.38, 2.28, 43.39], [-5.53, 1.35, 43.45], [-6.11, 4.21, 43.48], [-3.32, 3.22, 43.46], [-4.48, -0.0, 42.3], [-1.57, 3.55, 40.98], [-4.39, 4.44, 41.2], [-3.78, 1.56, 41.14], [-6.72, 2.56, 41.13], [-3.31, 3.17, 39.92], [-5.1, 2.82, 38.95], [-2.29, 2.0, 38.6], [-7.29, 0.9, 38.6], [-4.47, 0.0, 38.89], [-10.07, 1.94, 48.97], [-7.29, 5.49, 48.15], [-7.82, -5.18, 48.16], [-9.5, 3.57, 48.15], [-1.12, 0.65, 48.09], [-8.95, 5.17, 46.95], [-8.4, -6.78, 45.77], [-7.83, 3.88, 45.77], [-1.67, -0.97, 45.77], [-10.07, 1.94, 45.76], [-1.12, 0.65, 44.6], [-2.78, 0.24, 43.45], [-2.24, 10.95, 43.49], [-0.55, 2.24, 43.39], [-8.95, 5.17, 43.45], [-10.1, 1.94, 42.27], [-7.26, 5.33, 41.13], [-7.7, -5.08, 41.14], [-9.67, 3.62, 41.13], [-1.13, 0.67, 41.13], [-8.95, 5.17, 39.9], [-8.52, -6.58, 38.94], [-7.95, 3.66, 38.95], [-1.72, -0.86, 38.95], [-10.26, 1.99, 38.83]], "relaxed_positions_A": [[-4.48, 0.01, 7.03], [-4.48, -2.58, 9.11], [-6.72, -1.29, 10.78], [-4.48, 0.0, 12.47], [-4.48, -2.58, 14.53], [-6.72, -1.29, 17.87], [-6.72, -3.88, 19.93], [-4.48, -2.58, 21.61], [-6.72, -1.29, 23.28], [-6.72, -3.88, 25.34], [-4.48, -2.58, 28.68], [-6.72, -1.29, 30.75], [-6.76, -3.88, 32.44], [-4.52, -2.52, 33.98], [-6.92, -1.11, 36.23], [-6.72, 3.88, 7.03], [-6.72, 1.29, 9.11], [-8.96, 2.59, 10.78], [-6.72, 3.88, 12.47], [-6.72, 1.29, 14.53], [-8.95, 2.58, 17.87], [-8.95, 0.0, 19.93], [-6.72, 1.29, 21.61], [-8.95, 2.58, 23.28], [-8.95, 0.0, 25.34], [-6.72, 1.29, 28.68], [-8.95, 2.58, 30.75], [-8.93, -0.02, 32.48], [-6.64, 1.31, 33.98], [-8.51, 2.64, 36.24], [-2.24, 3.88, 7.03], [-2.24, 1.29, 9.11], [-4.48, 2.59, 10.78], [-2.24, 3.88, 12.47], [-2.24, 1.29, 14.53], [-4.48, 2.58, 17.87], [-4.48, 0.0, 19.93], [-2.24, 1.29, 21.61], [-4.48, 2.58, 23.28], [-4.48, 0.0, 25.34], [-2.24, 1.29, 28.68], [-4.48, 2.58, 30.75], [-4.48, 0.0, 32.38], [-2.27, 1.23, 33.98], [-4.21, 2.69, 36.24], [-4.48, 7.76, 7.03], [-4.48, 5.17, 9.11], [-6.72, 6.47, 10.78], [-4.48, 7.75, 12.47], [-4.48, 5.17, 14.53], [-6.72, 6.46, 17.87], [-6.72, 3.88, 19.93], [-4.48, 5.17, 21.61], [-6.72, 6.46, 23.28], [-6.72, 3.88, 25.34], [-4.48, 5.17, 28.68], [-6.72, 6.46, 30.75], [-6.7, 3.91, 32.45], [-4.5, 5.21, 34.06], [-7.0, 6.84, 36.24], [-6.72, -3.87, 7.03], [-8.96, 5.17, 9.11], [-8.96, -5.17, 10.78], [-6.72, -3.88, 12.47], [-8.95, 5.17, 14.53], [-8.95, -5.17, 17.87], [-11.19, 3.88, 19.93], [-8.95, 5.17, 21.61], [-8.95, -5.17, 23.28], [-11.19, 3.88, 25.34], [-8.95, 5.17, 28.68], [-8.95, -5.17, 30.75], [-11.17, 3.85, 32.45], [-8.96, 5.17, 34.05], [-9.13, -5.59, 36.24], [-8.96, 0.01, 7.03], [-8.96, -2.58, 9.11], [-2.24, 6.47, 10.78], [-8.95, 0.0, 12.47], [-8.95, -2.58, 14.53], [-2.24, 6.46, 17.87], [-2.24, 3.88, 19.93], [-8.95, -2.58, 21.61], [-2.24, 6.46, 23.28], [-2.24, 3.88, 25.34], [-8.95, -2.58, 28.68], [-2.24, 6.46, 30.75], [-2.27, 3.87, 32.48], [-8.98, -2.62, 34.07], [-2.24, 6.47, 36.41], [-8.96, -7.75, 7.03], [-2.24, 9.05, 9.11], [-2.24, -1.29, 10.78], [0.0, 0.0, 12.47], [-2.24, 9.05, 14.53], [-2.24, -1.29, 17.87], [-4.48, 7.75, 19.93], [-2.24, 9.05, 21.61], [-2.24, -1.29, 23.28], [-4.48, 7.75, 25.34], [-2.24, 9.05, 28.68], [-2.24, -1.29, 30.75], [-4.47, 7.79, 32.48], [-2.19, 9.05, 34.07], [-2.29, -1.55, 36.22], [-5.6, 5.81, 48.97], [-2.82, 9.36, 48.15], [-3.35, -1.31, 48.16], [-5.03, 7.44, 48.15], [-5.6, -3.23, 48.09], [-4.48, 9.04, 46.95], [-3.92, -2.91, 45.77], [-3.35, 7.75, 45.77], [-6.16, -4.85, 45.77], [-5.6, 5.81, 45.76], [-5.6, -3.23, 44.6], [-7.34, -3.51, 43.53], [-6.78, 7.12, 43.34], [-5.21, -1.56, 43.42], [-4.54, 9.01, 43.46], [-5.57, 5.78, 42.27], [-2.97, 9.35, 41.25], [-3.53, -1.46, 41.11], [-5.09, 7.25, 40.91], [-5.57, -3.26, 41.08], [-4.55, 8.99, 39.88], [-3.82, -2.9, 38.52], [-3.13, 7.91, 38.89], [-5.89, -4.95, 38.91], [-5.66, 5.51, 38.87], [-8.96, -3.88, 48.97], [-6.17, -0.33, 48.15], [-8.94, 0.63, 48.16], [-8.39, -2.25, 48.15], [-2.24, 6.46, 48.09], [-7.84, -0.65, 46.95], [-9.52, -0.97, 45.77], [-6.71, -1.94, 45.77], [-2.8, 4.85, 45.77], [-8.96, -3.88, 45.76], [-2.24, 6.46, 44.6], [-3.92, 6.25, 43.41], [-1.22, 5.11, 43.41], [-1.59, 8.02, 43.41], [-7.83, -0.58, 43.46], [-8.94, -3.84, 42.27], [-6.21, -0.09, 41.12], [-9.09, 0.78, 40.9], [-8.32, -2.11, 41.25], [-2.24, 6.46, 41.06], [-7.84, -0.56, 39.88], [-9.49, -1.25, 38.89], [-6.56, -1.91, 38.97], [-3.05, 4.96, 38.89], [-8.64, -3.78, 38.87], [-4.48, -0.0, 48.97], [-1.7, 3.55, 48.15], [-4.46, 4.51, 48.16], [-3.91, 1.63, 48.15], [-6.72, 2.58, 48.09], [-3.36, 3.23, 46.95], [-5.04, 2.91, 45.77], [-2.24, 1.94, 45.77], [-7.27, 0.97, 45.77], [-4.48, -0.0, 45.76], [-6.72, 2.58, 44.6], [-8.35, 2.3, 43.34], [-5.46, 1.41, 43.43], [-6.08, 4.22, 43.52], [-3.3, 3.19, 43.46], [-4.48, -0.0, 42.25], [-1.48, 3.59, 40.89], [-4.37, 4.39, 41.25], [-3.69, 1.55, 41.12], [-6.75, 2.58, 41.08], [-3.28, 3.19, 39.88], [-5.1, 2.78, 38.97], [-2.3, 2.0, 38.53], [-7.31, 0.89, 38.53], [-4.48, 0.0, 38.87], [-10.08, 1.94, 48.97], [-7.29, 5.49, 48.15], [-7.82, -5.18, 48.16], [-9.51, 3.57, 48.15], [-1.12, 0.64, 48.09], [-8.96, 5.17, 46.95], [-8.4, -6.78, 45.77], [-7.83, 3.87, 45.77], [-1.68, -0.97, 45.77], [-10.08, 1.94, 45.76], [-1.12, 0.64, 44.6], [-2.76, 0.14, 43.42], [-2.25, 10.91, 43.52], [-0.55, 2.2, 43.34], [-8.95, 5.17, 43.46], [-10.12, 1.93, 42.27], [-7.25, 5.26, 41.19], [-7.65, -5.04, 41.2], [-9.72, 3.64, 41.19], [-1.11, 0.68, 41.08], [-8.95, 5.17, 39.99], [-8.44, -6.5, 38.91], [-8.06, 3.7, 38.9], [-1.76, -0.86, 38.96], [-10.31, 2.14, 38.87]], "largest_force_eV_per_A": 0.039}, "notes_on_the_results": {"warnings": ["The Fermi level has reached r²SCAN's own conduction band, whose carriers hold it back, so the barriers are less sure. The edges are read just behind the relaxed atoms.", "A negative barrier's size isn't reliable, since the edges were corrected after the charge had settled, and the k-mesh misses the band's extremum. It means that there is little or no barrier, and that the other is about the gap."]}, "run_times": ["structure search with the learned potential PET-MAD and D3 (205 atoms): 265 s on 16 vCPUs (Intel Xeon).", "r²SCAN+rVV10 potentials and edges of a bulk crystal in our DFT code (5 atoms): 5 s on 16 vCPUs (AMD EPYC).", "HSE06 band edges of a bulk crystal in our DFT code (5 atoms): 9 s on 16 vCPUs (AMD EPYC).", "r²SCAN+rVV10 relaxation of a slab in our DFT code (205 atoms): 1,539 s on 60 vCPUs (Intel Xeon).", "r²SCAN+rVV10 single point of a slab in our DFT code, 3 runs (105 to 205 atoms): 153 to 1,283 s each on 60 vCPUs (Intel Xeon).", "r²SCAN+rVV10 relaxation of a slab in our DFT code, 4 runs (100 to 205 atoms): 105 to 1,695 s each on 16 vCPUs (AMD EPYC, Intel Xeon).", "r²SCAN+rVV10 single point of a slab in our DFT code, 2 runs (100 atoms): 141 to 174 s each on 16 vCPUs (Intel Xeon).", "r²SCAN+rVV10 relaxation of a slab in our DFT code, with no result as it stopped with an error, 2 runs: 757 to 818 s each on 16 vCPUs (Intel Xeon)."]}